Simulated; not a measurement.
{"material": "P-4m2 HgCdTe₂(100) [zincblende (110)] on I-42d ZnSnP₂(110)", "family": "junctions of semiconductors and insulators", "design": {"substrate": "ZnSnP2", "film": "HgCdTe2", "fit": 1}, "method": "One abrupt interface between two stoichiometric slabs in vacuum, at 0 K, with the film strained to the substrate. Indices are on the axes of each space group's standard setting. Each crystal was relaxed beforehand in r²SCAN+rVV10 in VASP. The learned potential PET-MAD ranked its faces and endings, and with D3 chose the arrangement, and but for magnetic metals and some other magnets set the film's thinning and inner displacements and each slab's far face, which DFT holds as they are. r²SCAN+rVV10 in our DFT code (PAW, 480 eV, dipole correction) relaxed up to 6 Å on each side of the interface, and the same atoms of each slab alone, for up to three pairs of endings. The values are those of the pair with the highest work of separation less the cost of its two cuts, which is the potential's less what the bare slabs gain in DFT. Band edges are those of the unstrained bulk crystals in HSE06, plus any spin–orbit shift from r²SCAN in VASP, lined up by the atoms' potentials in each slab's middle, and followed to the interface along any field there.", "check_against_measurements": {"summary": "The valence offsets were compared with published measurements on 103 pairs, whatever face was measured, and the conduction offsets on 40, many of them derived from measured gaps. They were 0.91 and 0.93 eV off (root mean square). Half of the valence offsets were within 0.38 eV, but 19 missed by over 1 eV, and the worst by 3.9 eV. Sorted afterwards, those with a face that is said to be made neutral by a partly filled plane, or with a warning of a field, did no better than predicting no change, and those with a gap of over 6 eV were about 1.2 eV off. The work and the dipole are unchecked. About a fifth of the library was added after this comparison: most of its magnets, ordered alloys and semimetals, every crystal of over 24 atoms, and those with Pr, Nd or a noble gas.", "properties": {"valence offset": {"bar": "missed, with a mean error in a change of 0.92 eV, against a bar of 0.35 and 1.76 for predicting no change", "least_change_taken_as_resolved": "0.95 eV"}, "conduction offset": {"bar": "missed, with a mean error in a change of 0.70 eV, against a bar of 0.35 and 1.42 for predicting no change", "least_change_taken_as_resolved": "0.95 eV"}}}, "known_limit": "Our DFT code often warns that a k-mesh, which is shifted off Γ, lacks the crystal's symmetry. For 107 bulk crystals with that warning, the HSE06 gaps were within 0.1 eV of VASP's. Its effect on the slabs is untested.", "warnings": ["Spin–orbit coupling may close or invert HgCdTe₂'s gap, which these edges don't allow for, so they may be out by a few tenths of an eV.", "Under this face, HgCdTe₂'s ordered cell has planes with unlike shares of Hg and Cd, where a random alloy's are alike. So its bare levels and the values belong to this ordering and ending, and needn't be the alloy's.", "HgCdTe₂ is a small ordered cell, which stands for a crystal whose mixed atoms are usually disordered. Its gap and band edges may differ from a random one's by a few tenths of an eV.", "Nothing tests how far the two crystals would react in time, or whether this interface could be grown. Other faces, endings or oxygen contents can give very different values."], "caution": "Some of these results are doubtful; see the notes after them.", "substrate": {"formula": "ZnSnP2", "space_group": "I-42d", "lattice_lengths_A": [5.631, 5.631, 11.285], "face": "(110)", "cells_in_the_ending": 1, "outer_planes_before_relaxing": "ZnSnP₂, ZnSnP₂ at 2.1 Å", "on_the_relaxed_bare_face": "each element's outermost atom lies at a depth of 0.0 Å for P, 0.6 Å for Sn and 0.7 Å for Zn", "hse06_gap_eV": 1.72, "r2scan_rvv10_gap_without_spin_orbit_coupling_eV": 1.29, "spin_orbit_coupling_included": true, "bare_ionisation_energy_eV": 5.61, "bare_electron_affinity_eV": 3.9}, "film": {"formula": "HgCdTe2", "space_group": "P-4m2", "lattice_lengths_A": [4.609, 4.609, 6.555], "face": "(100)", "cells_in_the_ending": 1, "outer_planes_before_relaxing": "HgTe, CdTe at 2.3 Å", "on_the_relaxed_bare_face": "each element's outermost atom lies at a depth of 0.0 Å for Te, 0.8 Å for Hg and 2.4 Å for Cd", "note": "The lattice lengths are the unstrained crystal's, and the bare levels the strained film's.", "hse06_gap_eV": 0.43, "r2scan_rvv10_gap_without_spin_orbit_coupling_eV": 0.29, "spin_orbit_coupling_included": true, "bare_ionisation_energy_eV": 5.21, "bare_electron_affinity_eV": 4.78}, "fit": "3 cells of HgCdTe₂(100) on 2 of ZnSnP₂(110), with [011] along [1-10], in 89.9 Å² and 156 atoms; the film is strained by −0.1% and −0.8% in the plane and +0.6% along its normal", "values": {"valence_offset_eV": 0.04, "conduction_offset_eV": -1.25, "work_of_separation_J_per_m2": 0.66, "shortest_distance_across_A": 2.48, "interface_dipole_eV": -0.37, "alignment": "between types I and II, as the two valence edges are nearly level"}, "standard_errors": {}, "definitions": {"valence_offset_eV": "The film's valence edge less the substrate's.", "conduction_offset_eV": "The film's conduction edge less the substrate's.", "work_of_separation_J_per_m2": "The energy to part the interface into two relaxed slabs, with the film still strained.", "shortest_distance_across_A": "The shortest distance between an atom of the substrate and one of the film.", "interface_dipole_eV": "How far joining raises the film's levels against the substrate's, from where a common vacuum level puts them."}, "search": ["the learned potential PET-MAD, with D3's dispersion, relaxed 64 placings of 2 pairs of endings, and has a work of separation of 0.69 J/m² for this one", "ZnSnP₂ ends, before relaxing and in one cell of its face, in ZnSnP₂, ZnSnP₂ at 2.1 Å", "HgCdTe₂ ends, before relaxing and in one cell of its face, in HgTe, CdTe at 2.3 Å", "HgCdTe₂'s indices are on its ordered cell's axes, and its (100) is the (110) face of its parent zincblende"], "other_endings": ["in the same DFT with HgCdTe₂ ending in CdTe, HgTe at 2.3 Å, which ranks 0.05 J/m² behind: valence offset −0.05 eV, conduction offset −1.33 eV, dipole −0.56 eV and work of separation 0.61 J/m², with a bare ionisation energy of 5.10 eV for HgCdTe₂ and Cd–P nearest across (its joined cell's furthest atom, of Cd, moved 1.35 Å; less sure, for charge in r²SCAN's own bands and a rearranged joined cell)"], "bonding": "shortest distance across 2.48 Å (Te–P, the film's atom first); contacts within 1.17 times their covalent radii and 0.7 Å of both atoms' shortest: Te–P 2.2 per nm² at 2.48–2.54 Å, Hg–P 2.2 per nm² at 2.50–2.60 Å, Hg–Sn 2.2 per nm² at 2.63–2.72 Å, Te–Zn 2.2 per nm² at 2.66–2.84 Å", "structure": {"cell_A": [[4.591, 6.506, 0.0], [-9.221, 6.506, 0.0], [0.0, 0.0, 60.48]], "symbols": "P Zn Sn P P Zn Sn P P Zn Sn P P Zn Sn P P Zn Sn P P Zn Sn P P Zn Sn P P Zn Sn P P Zn Sn P P Zn Sn P P Zn Sn P P Zn Sn P P Zn Sn P P Zn Sn P P Zn Sn P P Zn Sn P P Zn Sn P P Zn Sn P P Zn Sn P P Zn Sn P P Zn Sn P P Zn Sn P P Zn Sn P P Zn Sn P Cd Te Hg Te Cd Te Hg Te Cd Te Hg Te Cd Te Hg Te Cd Te Hg Te Cd Te Hg Te Cd Te Hg Te Cd Te Hg Te Cd Te Hg Te Cd Te Hg Te Cd Te Hg Te Cd Te Hg Te Cd Te Hg Te Cd Te Hg Te Cd Te Hg Te", "substrate_atoms": 96, "positions_from_the_learned_potential_A": [[-3.33, 7.29, 7.58], [-0.83, 3.08, 8.17], [-5.51, 6.22, 8.14], [1.23, 3.89, 7.51], [-4.7, 10.49, 9.66], [2.24, 3.29, 9.61], [-9.19, 6.5, 9.72], [-6.86, 7.43, 9.83], [1.2, 4.12, 11.62], [-5.76, 6.5, 11.75], [-1.16, 3.24, 11.74], [-3.5, 7.24, 11.82], [-6.97, 7.25, 13.64], [0.0, 0.0, 13.72], [2.3, 3.25, 13.72], [-4.57, 10.64, 13.81], [-3.42, 7.39, 15.63], [-1.16, 3.25, 15.71], [-5.77, 6.51, 15.71], [1.09, 4.0, 15.8], [-4.68, 10.5, 17.62], [2.3, 3.25, 17.7], [0.0, 0.0, 17.7], [-6.87, 7.39, 17.79], [1.19, 4.14, 19.61], [-5.77, 6.51, 19.7], [-1.16, 3.25, 19.7], [-3.52, 7.25, 19.78], [-6.97, 7.25, 21.6], [0.0, 0.0, 21.69], [2.3, 3.25, 21.69], [-4.57, 10.64, 21.77], [-3.42, 7.39, 23.59], [-1.16, 3.25, 23.68], [-5.77, 6.51, 23.68], [1.09, 4.0, 23.76], [-4.75, 10.53, 25.53], [2.23, 3.27, 25.7], [4.52, 6.53, 25.72], [-6.93, 7.41, 25.73], [1.16, 4.14, 27.64], [-5.72, 6.48, 27.49], [-1.21, 3.25, 27.77], [-3.53, 7.28, 27.6], [-6.58, 7.25, 29.5], [-8.89, 6.56, 29.71], [-6.73, 9.76, 29.6], [-4.4, 10.71, 29.65], [-1.02, 0.79, 7.58], [-3.14, 9.59, 8.17], [1.4, 6.22, 8.14], [-1.08, 10.4, 7.51], [-2.38, 3.98, 9.66], [-0.07, 9.8, 9.61], [-2.28, 6.5, 9.72], [0.04, 7.43, 9.83], [-5.71, 4.12, 11.62], [1.15, 6.5, 11.75], [-3.48, 9.75, 11.74], [3.4, 7.24, 11.82], [-0.06, 7.25, 13.64], [-2.31, 6.51, 13.72], [-4.61, 3.25, 13.72], [-2.26, 4.14, 13.81], [-1.1, 0.88, 15.63], [-3.47, 9.76, 15.71], [1.14, 6.51, 15.71], [-1.22, 10.5, 15.8], [-2.36, 4.0, 17.62], [-4.61, 3.25, 17.7], [-2.31, 6.51, 17.7], [0.04, 7.39, 17.79], [-5.71, 4.14, 19.61], [1.14, 6.51, 19.7], [-3.47, 9.76, 19.7], [3.39, 7.25, 19.78], [-0.06, 7.25, 21.6], [-2.31, 6.51, 21.69], [-4.61, 3.25, 21.69], [-2.26, 4.14, 21.77], [-1.1, 0.88, 23.59], [-3.47, 9.76, 23.68], [1.14, 6.51, 23.68], [-1.22, 10.5, 23.76], [-2.31, 3.98, 25.61], [-4.55, 3.22, 25.61], [-2.24, 6.5, 25.63], [0.11, 7.37, 25.79], [-5.71, 4.14, 27.41], [1.1, 6.49, 27.8], [-3.46, 9.8, 27.52], [3.42, 7.24, 27.92], [-0.41, 7.23, 29.54], [-2.64, 6.42, 29.6], [-0.39, 9.77, 29.64], [-2.57, 4.06, 29.77], [-5.15, 11.95, 52.14], [1.77, 4.11, 52.97], [1.79, 2.75, 50.53], [-0.52, 1.05, 50.35], [4.06, 5.88, 48.09], [1.76, 4.25, 48.1], [1.81, 2.62, 45.78], [-0.5, 0.98, 45.77], [4.06, 5.88, 43.46], [1.76, 4.25, 43.46], [1.81, 2.62, 41.14], [-0.5, 0.98, 41.14], [4.06, 5.88, 38.82], [1.76, 4.25, 38.83], [1.81, 2.62, 36.51], [-0.5, 0.98, 36.5], [4.13, 5.88, 34.22], [1.67, 4.61, 34.6], [1.72, 3.66, 32.08], [0.04, 1.11, 32.12], [-5.13, 5.44, 52.14], [-2.85, 10.62, 52.97], [-2.83, 9.26, 50.53], [-5.14, 7.56, 50.35], [-5.15, 5.88, 48.09], [-2.86, 10.76, 48.1], [-2.81, 9.13, 45.78], [-5.12, 7.48, 45.77], [-5.15, 5.88, 43.46], [-2.86, 10.76, 43.46], [-2.81, 9.13, 41.14], [-5.12, 7.48, 41.14], [-5.15, 5.88, 38.82], [-2.86, 10.76, 38.83], [-2.81, 9.13, 36.51], [-5.12, 7.48, 36.5], [-5.24, 5.94, 34.07], [-2.86, 10.68, 34.07], [-2.5, 10.14, 31.37], [-4.79, 7.05, 31.31], [-0.53, 5.44, 52.14], [-2.83, 4.11, 52.97], [-2.82, 2.75, 50.53], [-0.53, 7.56, 50.35], [-0.54, 5.88, 48.09], [-2.84, 4.25, 48.1], [-2.79, 2.62, 45.78], [-0.51, 7.48, 45.77], [-0.54, 5.88, 43.46], [-2.84, 4.25, 43.46], [-2.79, 2.62, 41.14], [-0.51, 7.48, 41.14], [-0.54, 5.88, 38.82], [-2.84, 4.25, 38.83], [-2.79, 2.62, 36.51], [-0.51, 7.48, 36.5], [-0.81, 6.11, 34.07], [-2.9, 4.28, 34.14], [-2.16, 2.74, 31.89], [0.66, 6.83, 31.75]], "relaxed_positions_A": [[-3.33, 7.29, 7.58], [-0.83, 3.08, 8.17], [-5.51, 6.22, 8.14], [1.23, 3.89, 7.51], [-4.7, 10.49, 9.66], [2.24, 3.29, 9.61], [-9.19, 6.5, 9.72], [-6.86, 7.43, 9.83], [1.2, 4.12, 11.62], [-5.76, 6.5, 11.75], [-1.16, 3.24, 11.74], [-3.5, 7.24, 11.82], [-6.97, 7.25, 13.64], [0.0, 0.0, 13.72], [2.3, 3.25, 13.72], [-4.57, 10.64, 13.81], [-3.42, 7.39, 15.63], [-1.16, 3.25, 15.71], [-5.77, 6.51, 15.71], [1.09, 4.0, 15.8], [-4.68, 10.5, 17.62], [2.3, 3.25, 17.7], [0.0, 0.0, 17.7], [-6.87, 7.39, 17.79], [1.19, 4.14, 19.61], [-5.77, 6.51, 19.7], [-1.16, 3.25, 19.7], [-3.52, 7.25, 19.78], [-6.97, 7.25, 21.6], [0.0, 0.0, 21.69], [2.3, 3.25, 21.69], [-4.57, 10.64, 21.77], [-3.42, 7.39, 23.59], [-1.16, 3.25, 23.68], [-5.77, 6.51, 23.68], [1.09, 4.0, 23.76], [-4.75, 10.52, 25.54], [2.23, 3.28, 25.7], [4.53, 6.53, 25.72], [-6.93, 7.42, 25.73], [1.17, 4.14, 27.65], [-5.72, 6.48, 27.5], [-1.21, 3.24, 27.77], [-3.53, 7.29, 27.61], [-6.57, 7.24, 29.53], [-8.89, 6.57, 29.71], [-6.72, 9.75, 29.61], [-4.4, 10.72, 29.67], [-1.02, 0.79, 7.58], [-3.14, 9.59, 8.17], [1.4, 6.22, 8.14], [-1.08, 10.4, 7.51], [-2.38, 3.98, 9.66], [-0.07, 9.8, 9.61], [-2.28, 6.5, 9.72], [0.04, 7.43, 9.83], [-5.71, 4.12, 11.62], [1.15, 6.5, 11.75], [-3.48, 9.75, 11.74], [3.4, 7.24, 11.82], [-0.06, 7.25, 13.64], [-2.31, 6.51, 13.72], [-4.61, 3.25, 13.72], [-2.26, 4.14, 13.81], [-1.1, 0.88, 15.63], [-3.47, 9.76, 15.71], [1.14, 6.51, 15.71], [-1.22, 10.5, 15.8], [-2.36, 4.0, 17.62], [-4.61, 3.25, 17.7], [-2.31, 6.51, 17.7], [0.04, 7.39, 17.79], [-5.71, 4.14, 19.61], [1.14, 6.51, 19.7], [-3.47, 9.76, 19.7], [3.39, 7.25, 19.78], [-0.06, 7.25, 21.6], [-2.31, 6.51, 21.69], [-4.61, 3.25, 21.69], [-2.26, 4.14, 21.77], [-1.1, 0.88, 23.59], [-3.47, 9.76, 23.68], [1.14, 6.51, 23.68], [-1.22, 10.5, 23.76], [-2.31, 3.98, 25.62], [-4.55, 3.22, 25.61], [-2.24, 6.49, 25.64], [0.11, 7.38, 25.8], [-5.7, 4.14, 27.41], [1.11, 6.5, 27.81], [-3.44, 9.81, 27.54], [3.42, 7.24, 27.93], [-0.4, 7.23, 29.55], [-2.63, 6.43, 29.6], [-0.37, 9.76, 29.64], [-2.55, 4.08, 29.79], [-5.16, 11.95, 52.12], [1.75, 4.11, 52.94], [1.77, 2.75, 50.5], [-0.54, 1.05, 50.33], [4.04, 5.88, 48.07], [1.74, 4.25, 48.07], [1.79, 2.62, 45.76], [-0.52, 0.98, 45.75], [4.04, 5.88, 43.44], [1.74, 4.25, 43.44], [1.79, 2.62, 41.12], [-0.52, 0.98, 41.12], [4.04, 5.88, 38.8], [1.74, 4.25, 38.8], [1.79, 2.62, 36.49], [-0.52, 0.98, 36.48], [4.11, 5.83, 34.21], [1.63, 4.61, 34.6], [1.74, 3.62, 32.1], [0.04, 1.08, 32.15], [-5.15, 5.44, 52.12], [-2.86, 10.62, 52.94], [-2.85, 9.26, 50.5], [-5.15, 7.56, 50.33], [-5.16, 5.88, 48.07], [-2.87, 10.76, 48.07], [-2.82, 9.13, 45.76], [-5.13, 7.48, 45.75], [-5.16, 5.88, 43.44], [-2.87, 10.76, 43.44], [-2.82, 9.13, 41.12], [-5.13, 7.48, 41.12], [-5.16, 5.88, 38.8], [-2.87, 10.76, 38.8], [-2.82, 9.13, 36.49], [-5.13, 7.48, 36.48], [-5.3, 5.93, 34.02], [-2.89, 10.64, 34.06], [-2.48, 10.13, 31.32], [-4.79, 7.07, 31.33], [-0.55, 5.44, 52.12], [-2.85, 4.11, 52.94], [-2.83, 2.75, 50.5], [-0.55, 7.56, 50.33], [-0.56, 5.88, 48.07], [-2.86, 4.25, 48.07], [-2.81, 2.62, 45.76], [-0.53, 7.48, 45.75], [-0.56, 5.88, 43.44], [-2.86, 4.25, 43.44], [-2.81, 2.62, 41.12], [-0.53, 7.48, 41.12], [-0.56, 5.88, 38.8], [-2.86, 4.25, 38.8], [-2.81, 2.62, 36.49], [-0.53, 7.48, 36.48], [-0.84, 6.12, 34.02], [-2.94, 4.29, 34.15], [-2.1, 2.78, 31.88], [0.67, 6.84, 31.75]], "largest_force_eV_per_A": 0.029}, "notes_on_the_results": {"warnings": ["The joined cell has rearranged, moving an atom of Te in HgCdTe₂ by 1.4 Å, and another search could end elsewhere.", "The crystals have begun to react or mix, and the values include that. These atoms have lost at least half of their shortest bonds to their own crystal, and are bonded to the other: 1 Hg of HgCdTe₂ (from Te to P) and 1 Te of HgCdTe₂ (from Hg to P)."]}, "run_times": ["structure search with the learned potential PET-MAD and D3 (156 atoms): 348 s on 16 vCPUs (AMD EPYC).", "r²SCAN+rVV10 potentials and edges of a bulk crystal in our DFT code, 2 runs (4 to 8 atoms): 4 to 7 s each on 16 vCPUs (AMD EPYC).", "HSE06 band edges of a bulk crystal in our DFT code, 2 runs (4 to 8 atoms): 8 to 9 s each on 16 vCPUs (AMD EPYC).", "r²SCAN+rVV10 relaxation of a slab in our DFT code, 5 runs (60 to 156 atoms): 35 to 552 s each on 16 vCPUs (AMD EPYC, Intel Xeon).", "r²SCAN+rVV10 single point of a slab in our DFT code, 5 runs (60 to 156 atoms): 53 to 400 s each on 16 vCPUs (AMD EPYC, Intel Xeon)."]}